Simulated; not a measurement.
{"series": "Adsorption of the hydrogen halides on θ-TaN(0001), with a full layer of NH in the places of the next N, beyond DFT", "what_changes": "the halogen", "about": "These values are gathered from the members' own records, and the series may have further members that aren't given here. A pair of members is compared in the methods that have both. The methods disagree on it if two put it in opposite orders, each by more than any stated margin, and it's otherwise too close to tell if one is within that margin. Signs are counted likewise. A percentage is null where the mean size is within the margin. Agreement between methods doesn't show that they're right.", "quantities": [{"quantity": "adsorption energy, in eV", "methods_and_checks": ["Plane-wave PAW DFT, with one adsorbate in a periodic slab's cell. A learned potential proposed the poses, r²SCAN+rVV10 relaxed the best, and the other functionals took its lowest structure, which they relaxed again on metals and left as it was elsewhere, so another form may be lower in them. Each value is for the lowest structure found in which the adsorbate stays whole, counted from the clean slab and the free adsorbate, and is negative for binding. A member that reacted in every start, or in effect in its lowest structure, is missing. Reactions weren't searched for and no barrier was calculated, so a member with no remark on a lower product may be only metastable too. Members can also differ in their cell, as each one's coverage shows, and unlike surfaces in their slab's thickness and in how fully they're ended. The methods beyond DFT are single points on r²SCAN+rVV10's structures. The RPA takes the whole slab and PBEsol's orbitals, and rSE adds renormalised single excitations. A CCSD(T)-corrected value is RPA+rSE's on the slab, or failing that r²SCAN+rVV10's, plus CCSD(T)'s difference from it on a capped cluster."], "members": [{"member": "HF", "note": "1.1 per nm²; H partly bonded to the surface's Ta at 2.68 Å, hydrogen-bonded; in r²SCAN+rVV10 its class is unchecked against measurements; in RPA its class is unchecked against measurements", "RPA": -0.33, "r²SCAN+rVV10": -0.48, "rev-vdW-DF2": -0.39, "vdW-DF2": -0.32}, {"member": "HCl", "note": "1.1 per nm²; hydrogen-bonded; the search also met a lower product of a reaction, at -0.56 eV in r²SCAN+rVV10; in r²SCAN+rVV10 its class is unchecked against measurements; its own record has a doubt; in RPA its class is unchecked against measurements", "RPA": -0.26, "r²SCAN+rVV10": -0.4, "rev-vdW-DF2": -0.34, "vdW-DF2": -0.27}], "agreement": {"margin": 0.05, "all methods": {"on_each_member's_sign": {"agree": 2, "disagree": 0}, "on_each_pair's_order": {"agree": 0, "disagree": 0, "too_close_to_tell": 1}}, "r²SCAN+rVV10 against RPA": {"on_each_member's_sign": {"agree": 2, "disagree": 0}, "on_each_pair's_order": {"agree": 1, "disagree": 0}, "mean_difference": -0.145, "mean_absolute_difference_as_percent_of_the_mean_size": 49.2, "mean_absolute_difference_in_changes_between_members_as_percent_of_their_mean_size": 14.3}, "rev-vdW-DF2 against RPA": {"on_each_member's_sign": {"agree": 2, "disagree": 0}, "on_each_pair's_order": {"agree": 0, "disagree": 0, "too_close_to_tell": 1}, "mean_difference": -0.07, "mean_absolute_difference_as_percent_of_the_mean_size": 23.7, "mean_absolute_difference_in_changes_between_members_as_percent_of_their_mean_size": 28.6}, "vdW-DF2 against RPA": {"on_each_member's_sign": {"agree": 2, "disagree": 0}, "on_each_pair's_order": {"agree": 0, "disagree": 0, "too_close_to_tell": 1}, "mean_difference": 0.0, "mean_absolute_difference_as_percent_of_the_mean_size": 3.4, "mean_absolute_difference_in_changes_between_members_as_percent_of_their_mean_size": 28.6}}}]}